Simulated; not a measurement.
{"material": "P-3m1 PdTe₂(0001) on Pnnm RuAs₂(010)", "family": "metals on semiconductors and insulators", "design": {"substrate": "RuAs2", "film": "PdTe2", "fit": 1}, "method": "One abrupt interface between two stoichiometric slabs in vacuum, at 0 K, with the film strained to the substrate. Indices are on the axes of each space group's standard setting. Each crystal was relaxed beforehand in r²SCAN+rVV10 in VASP. The learned potential PET-MAD ranked its faces and endings, and with D3 chose the arrangement, and but for magnetic metals and some other magnets set the film's thinning and inner displacements and each slab's far face, which DFT holds as they are. r²SCAN+rVV10 in our DFT code (PAW, 480 eV, dipole correction) relaxed up to 6 Å on each side of the interface, and the same atoms of each slab alone, for up to three pairs of endings. The values are those of the pair with the highest work of separation less the cost of its two cuts, which is the potential's less what the bare slabs gain in DFT. Band edges are those of the unstrained bulk crystals in HSE06, plus any spin–orbit shift from r²SCAN in VASP, lined up by the atoms' potentials in each slab's middle, and followed to the interface along any field there.", "check_against_measurements": {"summary": "The barriers were compared with published measurements on 249 pairs, whatever face was measured and with a pair's two barriers related by its measured gap, and were 0.45 eV off for electrons and 0.53 for holes (root mean square), with the largest misses on wide gaps. Their differences between two substrates under one metal beat predicting none, though for electrons only narrowly without the gaps of over 5 eV, but those between two metals on one substrate didn't: they were 0.44 eV off against 0.38, though 70% of those measured at 0.2 eV or more had the right sign. The works were compared with those of 62 pairs, mostly from liquid drops on ceramics or glass and then raised by 28% (the median by which the solid metals' calculated surface energies exceed their liquids' measured surface tensions), and were 0.76 J/m² too high on average, most of all on nitrides, SiC and diamond, and their differences were worse than predicting none (1.04 against 0.54 J/m²). The dipole is unchecked. Where two metals' barriers were calculated to differ by 0.65 eV or more, the measured difference was typically a third of that, so a ranking of metals is the calculation's, and may not hold in real contacts. The 25 electron barriers that were calculated at 0.6 eV or less, with 1.5 eV or more for holes, were 0.5 eV too low on average. About a fifth of the library was added after this comparison: most of its magnets, ordered alloys and semimetals, every crystal of over 24 atoms, and those with Pr, Nd or a noble gas. Eleven electron barriers with those metals, seven of them Cr's, were then 0.77 eV off, or 0.43 without Cr on BN, which was 2.2 eV too low. Three more were stopped unfinished.", "properties": {"electron barrier": {"bar": "missed, with an error in a change of substrate of 0.63 eV, against a bar of 0.40 and 1.31 for predicting no change", "least_change_taken_as_resolved": "0.65 eV"}, "hole barrier": {"bar": "missed, with an error in a change of substrate of 0.80 eV, against a bar of 0.40 and 1.71 for predicting no change", "least_change_taken_as_resolved": "0.8 eV"}}, "failed": {"a barrier's change between two metals on one substrate": "an error of 0.44 eV, against a bar of 0.40 and 0.38 for predicting no change", "work of separation": "an error in a change of 1.04 J/m², against a bar of 0.45 and 0.54 for predicting no change"}}, "known_limit": "Against measurements of liquid metals on crystals with a gap, this method's works of separation did worse than predicting no change. They are those of ideal, clean faces, and can be many times the measured ones, above all on diamond, SiC and nitrides.", "warnings": ["Nothing tests how far the two crystals would react in time, or whether this interface could be grown. Other faces, endings or oxygen contents can give very different values."], "caution": "Some of these results are doubtful; see the notes after them.", "substrate": {"formula": "RuAs2", "space_group": "Pnnm", "lattice_lengths_A": [5.427, 6.193, 2.992], "face": "(010)", "cells_in_the_ending": 1, "outer_planes_before_relaxing": "As, Ru at 0.8 Å, As at 1.7 Å", "on_the_relaxed_bare_face": "each element's outermost atom lies at a depth of 0.0 Å for As and 1.0 Å for Ru", "hse06_gap_eV": 1.0, "r2scan_rvv10_gap_without_spin_orbit_coupling_eV": 0.62, "spin_orbit_coupling_included": true, "bare_ionisation_energy_eV": 5.88, "bare_electron_affinity_eV": 4.89}, "film": {"formula": "PdTe2", "space_group": "P-3m1", "lattice_lengths_A": [4.056, 4.056, 5.169], "face": "(0001)", "cells_in_the_ending": 1, "outer_planes_before_relaxing": "Te, Pd at 1.4 Å, Te at 2.7 Å", "on_the_relaxed_bare_face": "each element's outermost atom lies at a depth of 0.0 Å for Te and 1.4 Å for Pd", "note": "The lattice lengths are the unstrained crystal's, and the bare levels the strained film's.", "bare_work_function_eV": 4.87}, "fit": "7 cells of PdTe₂(0001) on 6 of RuAs₂(010), with [41-50] along [103], in 97.4 Å² and 207 atoms; the film is strained by +1.2% and −3.4% in the plane and +1.8% along its normal", "values": {"electron_barrier_eV": 0.04, "hole_barrier_eV": 0.95, "work_of_separation_J_per_m2": 0.8, "shortest_distance_across_A": 2.64, "interface_dipole_eV": -0.06}, "standard_errors": {"electron_barrier_eV": 0.2, "hole_barrier_eV": 0.2, "interface_dipole_eV": 0.2}, "definitions": {"electron_barrier_eV": "The substrate's conduction edge less the Fermi level.", "hole_barrier_eV": "The Fermi level less the substrate's valence edge.", "work_of_separation_J_per_m2": "The energy to part the interface into two relaxed slabs, with the film still strained.", "shortest_distance_across_A": "The shortest distance between an atom of the substrate and one of the film.", "interface_dipole_eV": "How far joining raises the film's levels against the substrate's, from where a common vacuum level puts them.", "standard_errors": "Rough allowances for tied endings, a field in a slab, charge in r²SCAN's bands or a semimetal's gap on the k-mesh. They aren't statistical, and leave out the method's own error."}, "search": ["the learned potential PET-MAD, with D3's dispersion, relaxed 32 placings, and has a work of separation of 0.93 J/m² for this one", "RuAs₂ ends, before relaxing and in one cell of its face, in As, Ru at 0.8 Å, As at 1.7 Å", "PdTe₂ ends, before relaxing and in one cell of its face, in Te, Pd at 1.4 Å, Te at 2.7 Å"], "other_endings": [], "bonding": "shortest distance across 2.64 Å (Te–As, the film's atom first); contacts within 1.17 times their covalent radii and 0.7 Å of both atoms' shortest: Te–As 6.2 per nm² at 2.64–2.98 Å, Te–Ru 5.1 per nm² at 2.84–3.17 Å", "structure": {"cell_A": [[8.975, 5.427, 0.0], [-8.975, 5.427, 0.0], [0.0, 0.0, 51.84]], "symbols": "As Ru As As Ru As As Ru As As Ru As As Ru As As Ru As As Ru As As Ru As As Ru As As Ru As As Ru As As Ru As As Ru As As Ru As As Ru As As Ru As As Ru As As Ru As As Ru As As Ru As As Ru As As Ru As As Ru As As Ru As As Ru As As Ru As As Ru As As Ru As As Ru As As Ru As As Ru As As Ru As As Ru As As Ru As As Ru As As Ru As As Ru As As Ru As As Ru As As Ru As As Ru As As Ru As As Ru As As Ru As As Ru As As Ru As As Ru As As Ru As Te Pd Te Te Pd Te Te Pd Te Te Pd Te Te Pd Te Te Pd Te Te Pd Te Te Pd Te Te Pd Te Te Pd Te Te Pd Te Te Pd Te Te Pd Te Te Pd Te Te Pd Te Te Pd Te Te Pd Te Te Pd Te Te Pd Te Te Pd Te Te Pd Te", "substrate_atoms": 144, "positions_from_the_learned_potential_A": [[2.99, 4.52, 6.57], [4.49, 2.79, 7.51], [-5.98, 6.39, 8.23], [4.49, 3.65, 9.69], [-5.98, 5.44, 10.51], [-4.48, 7.2, 11.34], [2.99, 4.5, 12.77], [4.49, 2.71, 13.59], [-5.98, 6.35, 14.42], [4.49, 3.64, 15.86], [-5.98, 5.43, 16.69], [-4.49, 7.22, 17.52], [2.99, 4.5, 18.96], [4.49, 2.71, 19.79], [-5.98, 6.35, 20.61], [4.49, 3.64, 22.06], [-5.98, 5.43, 22.88], [-4.49, 7.22, 23.71], [2.99, 4.51, 25.16], [4.48, 2.73, 26.01], [-5.98, 6.34, 26.81], [4.49, 3.78, 28.26], [-5.96, 5.39, 29.08], [-4.46, 7.18, 29.71], [5.99, 4.52, 6.57], [-1.5, 8.22, 7.51], [-2.98, 6.39, 8.23], [-1.49, 9.08, 9.69], [-2.99, 5.44, 10.51], [-1.49, 7.2, 11.34], [5.98, 4.5, 12.77], [-1.5, 8.14, 13.59], [-2.99, 6.35, 14.42], [-1.5, 9.07, 15.86], [-2.99, 5.43, 16.69], [-1.5, 7.22, 17.52], [5.98, 4.5, 18.96], [-1.5, 8.14, 19.79], [-2.99, 6.35, 20.61], [-1.5, 9.07, 22.06], [-2.99, 5.43, 22.88], [-1.5, 7.22, 23.71], [5.97, 4.51, 25.16], [-1.51, 8.16, 25.98], [-3.0, 6.35, 26.79], [-1.52, 9.17, 28.22], [-2.93, 5.42, 29.0], [-1.53, 7.26, 29.75], [0.0, 4.52, 6.57], [1.5, 2.79, 7.51], [0.01, 0.96, 8.23], [1.5, 3.65, 9.69], [0.01, 0.01, 10.51], [1.5, 1.77, 11.34], [-0.0, 4.5, 12.77], [1.5, 2.71, 13.59], [0.0, 0.93, 14.42], [1.5, 3.64, 15.86], [0.0, 0.0, 16.69], [1.5, 1.79, 17.52], [-0.0, 4.5, 18.96], [1.5, 2.71, 19.79], [0.0, 0.93, 20.61], [1.5, 3.64, 22.06], [0.0, 0.0, 22.88], [1.5, 1.79, 23.71], [0.01, 4.49, 25.13], [1.5, 2.72, 25.99], [0.0, 0.92, 26.78], [1.49, 3.75, 28.2], [0.0, 0.08, 28.99], [1.54, 1.79, 29.76], [0.0, 9.95, 6.57], [1.5, 8.22, 7.51], [0.01, 6.39, 8.23], [1.5, 9.08, 9.69], [0.01, 5.44, 10.51], [1.5, 7.2, 11.34], [0.0, 9.93, 12.77], [1.5, 8.14, 13.59], [-0.0, 6.35, 14.42], [1.5, 9.07, 15.86], [0.0, 5.43, 16.69], [1.5, 7.22, 17.52], [0.0, 9.93, 18.96], [1.5, 8.14, 19.79], [-0.0, 6.35, 20.61], [1.5, 9.07, 22.06], [0.0, 5.43, 22.88], [1.5, 7.22, 23.71], [-0.0, 9.91, 25.13], [1.49, 8.15, 25.98], [-0.0, 6.36, 26.78], [1.45, 9.12, 28.21], [-0.06, 5.46, 28.98], [1.38, 7.27, 29.83], [-5.98, 4.52, 6.57], [-4.49, 2.79, 7.51], [3.0, 6.39, 8.23], [-4.48, 3.65, 9.69], [3.0, 5.44, 10.51], [4.49, 7.2, 11.34], [-5.98, 4.5, 12.77], [-4.49, 2.71, 13.59], [2.99, 6.35, 14.42], [-4.49, 3.64, 15.86], [2.99, 5.43, 16.69], [4.49, 7.22, 17.52], [-5.98, 4.5, 18.96], [-4.49, 2.71, 19.79], [2.99, 6.35, 20.61], [-4.49, 3.64, 22.06], [2.99, 5.43, 22.88], [4.49, 7.22, 23.71], [-5.99, 4.5, 25.14], [-4.49, 2.71, 25.96], [2.99, 6.36, 26.83], [-4.47, 3.69, 28.16], [2.94, 5.51, 29.12], [4.41, 7.33, 29.78], [-2.99, 4.52, 6.57], [-1.5, 2.79, 7.51], [5.99, 6.39, 8.23], [-1.49, 3.65, 9.69], [5.99, 5.44, 10.51], [-1.49, 1.77, 11.34], [-2.99, 4.5, 12.77], [-1.5, 2.71, 13.59], [5.98, 6.35, 14.42], [-1.5, 3.64, 15.86], [5.98, 5.43, 16.69], [-1.5, 1.79, 17.52], [-2.99, 4.5, 18.96], [-1.5, 2.71, 19.79], [5.98, 6.35, 20.61], [-1.5, 3.64, 22.06], [5.98, 5.43, 22.88], [-1.5, 1.79, 23.71], [-3.0, 4.49, 25.12], [-1.5, 2.71, 25.93], [5.98, 6.36, 26.82], [-1.48, 3.72, 28.06], [6.0, 5.57, 29.15], [-1.42, 1.93, 29.66], [-2.16, 6.81, 45.27], [0.0, 6.0, 43.87], [-0.41, 8.29, 42.5], [-2.08, 6.69, 40.02], [0.08, 5.88, 38.62], [-0.33, 8.18, 37.22], [-1.98, 6.43, 34.75], [0.1, 5.74, 33.21], [-0.24, 8.14, 32.06], [-6.0, 6.04, 45.27], [-3.85, 5.23, 43.87], [-4.25, 7.52, 42.5], [-5.92, 5.91, 40.02], [-3.77, 5.11, 38.62], [-4.18, 7.4, 37.22], [-5.82, 5.78, 34.97], [-3.73, 4.95, 33.25], [-4.14, 7.37, 32.33], [4.25, 4.49, 45.27], [-2.56, 9.1, 43.87], [6.0, 5.97, 42.5], [4.33, 4.36, 40.02], [-2.49, 8.98, 38.62], [6.08, 5.85, 37.22], [4.38, 4.18, 35.02], [-2.38, 8.86, 33.56], [6.1, 5.55, 32.0], [8.1, 5.26, 45.27], [1.28, 9.88, 43.87], [0.87, 1.32, 42.5], [8.18, 5.14, 40.02], [1.36, 9.76, 38.62], [0.95, 1.2, 37.22], [-0.69, 10.41, 34.92], [1.51, 9.64, 33.47], [0.98, 1.1, 32.28], [0.41, 3.71, 45.27], [2.56, 2.9, 43.87], [2.16, 5.19, 42.5], [0.49, 3.59, 40.02], [2.64, 2.78, 38.62], [2.23, 5.08, 37.22], [0.39, 3.52, 34.71], [2.66, 2.69, 33.56], [2.4, 4.9, 31.86], [1.69, 7.59, 45.27], [3.85, 6.78, 43.87], [-5.54, 3.64, 42.5], [1.77, 7.46, 40.02], [3.92, 6.66, 38.62], [-5.46, 3.53, 37.22], [1.88, 7.28, 34.7], [3.97, 6.4, 33.36], [-5.58, 3.93, 31.49], [-3.44, 2.94, 45.27], [-1.28, 2.12, 43.87], [-1.69, 4.42, 42.5], [-3.36, 2.81, 40.02], [-1.21, 2.01, 38.62], [-1.62, 4.3, 37.22], [-3.42, 2.68, 34.64], [-1.27, 1.89, 33.34], [-1.59, 4.25, 31.37]], "relaxed_positions_A": [[2.99, 4.52, 6.57], [4.49, 2.79, 7.51], [-5.98, 6.39, 8.23], [4.49, 3.65, 9.69], [-5.98, 5.44, 10.51], [-4.48, 7.2, 11.34], [2.99, 4.5, 12.77], [4.49, 2.71, 13.59], [-5.98, 6.35, 14.42], [4.49, 3.64, 15.86], [-5.98, 5.43, 16.69], [-4.49, 7.22, 17.52], [2.99, 4.5, 18.96], [4.49, 2.71, 19.79], [-5.98, 6.35, 20.61], [4.49, 3.64, 22.06], [-5.98, 5.43, 22.88], [-4.49, 7.22, 23.71], [2.99, 4.5, 25.16], [4.48, 2.72, 26.01], [-5.98, 6.34, 26.82], [4.49, 3.77, 28.28], [-5.97, 5.38, 29.08], [-4.47, 7.16, 29.7], [5.99, 4.52, 6.57], [-1.5, 8.22, 7.51], [-2.98, 6.39, 8.23], [-1.49, 9.08, 9.69], [-2.99, 5.44, 10.51], [-1.49, 7.2, 11.34], [5.98, 4.5, 12.77], [-1.5, 8.14, 13.59], [-2.99, 6.35, 14.42], [-1.5, 9.07, 15.86], [-2.99, 5.43, 16.69], [-1.5, 7.22, 17.52], [5.98, 4.5, 18.96], [-1.5, 8.14, 19.79], [-2.99, 6.35, 20.61], [-1.5, 9.07, 22.06], [-2.99, 5.43, 22.88], [-1.5, 7.22, 23.71], [5.98, 4.49, 25.15], [-1.51, 8.14, 25.99], [-3.0, 6.33, 26.79], [-1.53, 9.13, 28.24], [-2.93, 5.4, 29.01], [-1.51, 7.24, 29.81], [0.0, 4.52, 6.57], [1.5, 2.79, 7.51], [0.01, 0.96, 8.23], [1.5, 3.65, 9.69], [0.01, 0.01, 10.51], [1.5, 1.77, 11.34], [0.0, 4.5, 12.77], [1.5, 2.71, 13.59], [0.0, 0.93, 14.42], [1.5, 3.64, 15.86], [0.0, 0.0, 16.69], [1.5, 1.79, 17.52], [0.0, 4.5, 18.96], [1.5, 2.71, 19.79], [0.0, 0.93, 20.61], [1.5, 3.64, 22.06], [0.0, 0.0, 22.88], [1.5, 1.79, 23.71], [0.01, 4.49, 25.13], [1.51, 2.71, 26.0], [-0.0, 0.91, 26.77], [1.5, 3.74, 28.22], [-0.0, 0.05, 28.96], [1.51, 1.78, 29.78], [0.0, 9.95, 6.57], [1.5, 8.22, 7.51], [0.01, 6.39, 8.23], [1.5, 9.08, 9.69], [0.01, 5.44, 10.51], [1.5, 7.2, 11.34], [0.0, 9.93, 12.77], [1.5, 8.14, 13.59], [0.0, 6.35, 14.42], [1.5, 9.07, 15.86], [0.0, 5.43, 16.69], [1.5, 7.22, 17.52], [0.0, 9.93, 18.96], [1.5, 8.14, 19.79], [0.0, 6.35, 20.61], [1.5, 9.07, 22.06], [0.0, 5.43, 22.88], [1.5, 7.22, 23.71], [-0.01, 9.9, 25.13], [1.5, 8.14, 25.98], [0.0, 6.35, 26.79], [1.47, 9.08, 28.22], [-0.05, 5.48, 28.99], [1.42, 7.27, 29.88], [-5.98, 4.52, 6.57], [-4.49, 2.79, 7.51], [3.0, 6.39, 8.23], [-4.48, 3.65, 9.69], [3.0, 5.44, 10.51], [4.49, 7.2, 11.34], [-5.98, 4.5, 12.77], [-4.49, 2.71, 13.59], [2.99, 6.35, 14.42], [-4.49, 3.64, 15.86], [2.99, 5.43, 16.69], [4.49, 7.22, 17.52], [-5.98, 4.5, 18.96], [-4.49, 2.71, 19.79], [2.99, 6.35, 20.61], [-4.49, 3.64, 22.06], [2.99, 5.43, 22.88], [4.49, 7.22, 23.71], [-5.99, 4.49, 25.14], [-4.48, 2.71, 25.96], [2.99, 6.36, 26.83], [-4.47, 3.66, 28.19], [2.95, 5.52, 29.11], [4.46, 7.3, 29.83], [-2.99, 4.52, 6.57], [-1.5, 2.79, 7.51], [5.99, 6.39, 8.23], [-1.49, 3.65, 9.69], [5.99, 5.44, 10.51], [-1.49, 1.77, 11.34], [-2.99, 4.5, 12.77], [-1.5, 2.71, 13.59], [5.98, 6.35, 14.42], [-1.5, 3.64, 15.86], [5.98, 5.43, 16.69], [-1.5, 1.79, 17.52], [-2.99, 4.5, 18.96], [-1.5, 2.71, 19.79], [5.98, 6.35, 20.61], [-1.5, 3.64, 22.06], [5.98, 5.43, 22.88], [-1.5, 1.79, 23.71], [-2.99, 4.49, 25.13], [-1.49, 2.72, 25.93], [5.99, 6.36, 26.81], [-1.46, 3.68, 28.11], [6.02, 5.55, 29.08], [-1.42, 1.9, 29.73], [-2.13, 6.84, 45.33], [0.03, 6.02, 43.93], [-0.38, 8.32, 42.56], [-2.05, 6.71, 40.08], [0.1, 5.91, 38.68], [-0.31, 8.2, 37.28], [-1.99, 6.42, 34.76], [0.12, 5.79, 33.27], [-0.28, 8.2, 32.15], [-5.98, 6.06, 45.33], [-3.82, 5.25, 43.93], [-4.23, 7.54, 42.56], [-5.9, 5.94, 40.08], [-3.74, 5.13, 38.68], [-4.15, 7.43, 37.28], [-5.82, 5.79, 35.0], [-3.75, 4.99, 33.28], [-4.15, 7.4, 32.31], [4.28, 4.51, 45.33], [-2.54, 9.13, 43.93], [6.03, 5.99, 42.56], [4.36, 4.39, 40.08], [-2.46, 9.01, 38.68], [6.1, 5.88, 37.28], [4.4, 4.19, 35.04], [-2.4, 8.88, 33.63], [6.13, 5.57, 32.04], [8.13, 5.29, 45.33], [1.31, 9.9, 43.93], [0.9, 1.34, 42.56], [8.21, 5.16, 40.08], [1.39, 9.78, 38.68], [0.98, 1.22, 37.28], [-0.68, 10.42, 34.97], [1.49, 9.67, 33.55], [0.98, 1.13, 32.33], [0.43, 3.74, 45.33], [2.59, 2.92, 43.93], [2.18, 5.21, 42.56], [0.51, 3.61, 40.08], [2.67, 2.8, 38.68], [2.26, 5.1, 37.28], [0.4, 3.56, 34.76], [2.67, 2.72, 33.61], [2.38, 4.91, 31.88], [1.72, 7.61, 45.33], [3.87, 6.8, 43.93], [-5.51, 3.66, 42.56], [1.8, 7.49, 40.08], [3.95, 6.68, 38.68], [-5.44, 3.55, 37.28], [1.92, 7.32, 34.75], [3.98, 6.41, 33.39], [-5.63, 3.98, 31.53], [-3.41, 2.96, 45.33], [-1.25, 2.15, 43.93], [-1.66, 4.44, 42.56], [-3.33, 2.84, 40.08], [-1.18, 2.03, 38.68], [-1.59, 4.32, 37.28], [-3.43, 2.7, 34.66], [-1.25, 1.92, 33.4], [-1.62, 4.29, 31.48]], "largest_force_eV_per_A": 0.034}, "notes_on_the_results": {"warnings": ["Alone, the slab of RuAs₂ has states deep in its gap, as a face that isn't fully reconstructed does. Its bare levels, the dipole and the work may therefore be far from a real surface's, and so may the line-up where the crystals hardly bond.", "The Fermi level has reached r²SCAN's own conduction band, whose carriers hold it back, so the barriers are less sure. The edges are read just behind the relaxed atoms."]}, "run_times": ["structure search with the learned potential PET-MAD and D3 (207 atoms): 325 s on 16 vCPUs (AMD EPYC).", "r²SCAN+rVV10 potentials and edges of a bulk crystal in our DFT code (6 atoms): 9 s on 16 vCPUs (AMD EPYC).", "HSE06 band edges of a bulk crystal in our DFT code (6 atoms): 8 s on 16 vCPUs (AMD EPYC).", "r²SCAN+rVV10 relaxation of a slab in our DFT code, 3 runs (63 to 207 atoms): 45 to 857 s each on 16 vCPUs (AMD EPYC, Intel Xeon).", "r²SCAN+rVV10 single point of a slab in our DFT code (207 atoms): 500 s on 60 vCPUs (AMD EPYC).", "r²SCAN+rVV10 single point of a slab in our DFT code, 2 runs (63 to 144 atoms): 113 to 430 s each on 16 vCPUs (AMD EPYC)."]}